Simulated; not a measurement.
{"series": "Thermal ALD on NiSi₂(111) from Ni(Me-amd)2", "what_changes": "the co-reactant", "about": "These values are gathered from the members' own records, and the series may have further members that aren't given here. A pair of members is compared in the methods that have both. The methods disagree on it if two put it in opposite orders, each by more than any stated margin, and it's otherwise too close to tell if one is within that margin. Signs are counted likewise. A percentage is null where the mean size is within the margin. Agreement between methods doesn't show that they're right.", "quantities": [{"quantity": "the lowest temperature at which the film grows, limited or not, in K", "methods_and_checks": ["Our own mean-field simulations of thermal ALD on one face of the film, every 25 °C from 50 to 650 °C, with rate constants from plane-wave DFT: rev-vdW-DF2's structures and vibrations, and each functional's single points. Doses are 10 Pa of the precursor for 2 s and 100 Pa of each co-reactant for 10 s. optB88-vdW is close kin to rev-vdW-DF2, and RPBE has no dispersion, which can give a molecule a false barrier to landing. The model has only the film's own surface and buries free carbon only where a quantity says so, so it can miss the decomposition that ends a real window. It assumes that by-products never return, so that an uphill cycle can run, that a dose of Si or B limits itself, and that just one layer of a compound film can react in a cycle, and mixes freely. It also assumes that H and a co-reactant's own species don't crowd the precursor's, though in DFT's layers they do. Many windows rest on that, so a note gives rev-vdW-DF2's value with shared crowding where it differs. Each cycle has its own list of steps, whose choice can change a carbon-bearing precursor's growth hundreds of times, and decide whether there is any. A full layer can jam, since a step's products need their whole size in it, which can give a false lack of growth. Growth can be very sensitive to those sizes: making one residue 7% smaller cut one cycle's a hundredfold, and giving fragments that differ only in H their own sizes, in place of one, moved some onsets by over 200 K, in several functionals alike. Growth counts as the film's where it's near its composition, the precursor doesn't go on depositing with its residues, and no one foreign solid stays favoured, with over one atom a nm² of its foreign elements on the face, through all the doses (in unlimited growth, the precursor's) of the last cycle, or of most of the last ones where they swing. One usually is after some dose, so a real film may be impure. Growth doesn't count as self-limited where a longer dose of the precursor, or of a co-reactant with Al or Zn, was found to raise the deposit steeply, to several layers. All four functionals put every checked deposition from a halide, a carbonyl or RuO4 too far uphill, by about half of its enthalpy's mean size, so a lack of growth, or etching, may be false even where they agree. This model missed our pass mark against published processes (70% of each outcome right, and temperatures within 50 K, better than guessing their median and 75% in order). So did an earlier version, whose cases guided its changes. It ran at its own doses, on flat faces, and is fitted to no case, but wasn't built blind to any. Growth counted, self-limited or not, at any temperature that the paper tried, unless one foreign solid stayed favoured. The figures are rev-vdW-DF2's. Its new cases are too few for a pass. Of 6 processes that grew the metal, it grew it in 3, but all of those are just old cases with one more dose. In 6 that grew an oxide or a nitride, it grew no metal, but nothing else either. For 7 precursors, its temperatures of decomposition were a mean 219 K from the published ones (42% of the absolute temperature; +162 K with its sign), or 120 K (23%; +40 K) if their carbon can become graphite, against 85 K for guessing their median. Many of the published ones are only upper bounds, and one is disputed. On the old cases, which are no test of the changes, it grew the metal in 19 of the 24 that did (RPBE in 4, and rev-vdW-DF2 in 2 if every adsorbate crowds every other), and wrongly in 3 of the 11 that didn't. It was off by 78 K (16%; +58 K) in 18 lowest reported temperatures of growth, against 47 K for guessing, and by 267 K (50%; +255 K) in 8 of decomposition, or 126 K (24%; +37 K) with graphite, against 86 K. Temperatures outside 50 to 650 °C count as those ends, and without graphite 9 of the 15 precursors didn't decompose below 650 °C. Most of the processes that grew the metal burn the ligands of Ru, Rh or Ir, and none confirms the model's growth from a chloride, or of a silicide or an aluminide. The model also missed our pass mark on published processes for Co, Cu, Ni, Pt, W and four nitrides, with no silicide or aluminide among them. They were listed beforehand, but the model was then changed after runs on closely related cycles, and a few weren't calculated. In rev-vdW-DF2 it grew the metal in 13 of 15 that did (7 if every adsorbate crowds every other, and 4 in RPBE), though two of those were only a Cu precursor's own decomposition. The count stayed at 13 until more of nitrogen's steps were added, which made it 14, but that came after these results had been seen, so the gain is no test. It grew the metal in just 2 of 12 more that had been set aside as poorer tests. It grew a conducting nitride in 2 of 10 that did, and only from 450 °C. Of 28 that gave an oxide, another nitride or nothing, it wrongly grew the conductor in 11 (4 with that crowding), and nothing in 14. With O₂ or O₃ as the only co-reactant, all 12 processes of Co, Cu, Ni and W really gave oxides, but it gave the metal in 7. It was off by a mean 122 K (23% of the absolute temperature; +89 K with its sign) in 11 lowest reported temperatures of growth, most of all on the nitrides, against 79 K for guessing their median. In 11 temperatures of decomposition, many only bounds and none on Cu or Ni, it was off by 264 K (51%; +264 K), or 135 K (26%; +84 K) with graphite, against 66 K. Those figures count as 650 °C the 2 that didn't grow below that, and the 7 that didn't decompose (1 with graphite)."], "members": [{"member": "Si2Cl6 and then H2", "note": "None up to 923 K in rev-vdW-DF2, r²SCAN+rVV10, optB88-vdW and RPBE. Any metal from the precursor by itself grows at this compound face's rates, though it would soon cover the face, so such growth may be false. As the precursor lands, a ligand already lets go of much of its hold on the metal, so its binding includes that, and its first barriers aren't those of the whole molecule. Whether a search finds such a form is partly chance, and can make similar precursors' binding differ by over 2 eV. The precursor's carbon has no sink in the model's main runs, so any that stays shuts the face, and limits the growth by assumption. A lack of deposition by the precursor alone, or a window's upper end, is therefore no sign that it's stable. In the other limit, if its carbon can also become graphite with no barrier, which may be too easy, the precursor alone first goes on depositing at 325 °C in rev-vdW-DF2. Only bare C atoms and chains become graphite, so any other fragments can jam the face, and delay that by over 100 K. Near or below the simulated amounts of Ni*, DFT's layers rebuild the face or react, so their saturation is unsure, and a real face may go on reacting."}, {"member": "Si2H6", "note": "None up to 923 K in optB88-vdW and RPBE. With shared crowding, 598 K. The cycles already deposit from 398 K in optB88-vdW (solid Si3N4), and only the favouring of that solid keeps this from counting. How much of it would form wasn't calculated. Any metal from the precursor by itself grows at this compound face's rates, though it would soon cover the face, so such growth may be false. As the precursor lands, a ligand already lets go of much of its hold on the metal, so its binding includes that, and its first barriers aren't those of the whole molecule. Whether a search finds such a form is partly chance, and can make similar precursors' binding differ by over 2 eV. The precursor's carbon has no sink in the model's main runs, so any that stays shuts the face, and limits the growth by assumption. A lack of deposition by the precursor alone, or a window's upper end, is therefore no sign that it's stable. In the other limit, if its carbon can also become graphite with no barrier, which may be too easy, the precursor alone first goes on depositing at 325 °C in rev-vdW-DF2. Only bare C atoms and chains become graphite, so any other fragments can jam the face, and delay that by over 100 K. In rev-vdW-DF2 at 275 to 400 °C a dose converts or removes nearly all of the main solid in the one layer within reach, so with a deeper reach it might go on. Near or below the simulated amounts of Ni*, DFT's layers rebuild the face or react, so their saturation is unsure, and a real face may go on reacting.", "rev-vdW-DF2": 423.0, "r²SCAN+rVV10": 448.0}, {"member": "Si3H8", "note": "None up to 923 K in optB88-vdW and RPBE. With shared crowding, 598 K. The cycles already deposit from 398 K in optB88-vdW (solid Si3N4), and only the favouring of that solid keeps this from counting. How much of it would form wasn't calculated. Any metal from the precursor by itself grows at this compound face's rates, though it would soon cover the face, so such growth may be false. As the precursor lands, a ligand already lets go of much of its hold on the metal, so its binding includes that, and its first barriers aren't those of the whole molecule. Whether a search finds such a form is partly chance, and can make similar precursors' binding differ by over 2 eV. The precursor's carbon has no sink in the model's main runs, so any that stays shuts the face, and limits the growth by assumption. A lack of deposition by the precursor alone, or a window's upper end, is therefore no sign that it's stable. In the other limit, if its carbon can also become graphite with no barrier, which may be too easy, the precursor alone first goes on depositing at 325 °C in rev-vdW-DF2. Only bare C atoms and chains become graphite, so any other fragments can jam the face, and delay that by over 100 K. Growth counts as self-limited at 250 °C in rev-vdW-DF2; 250 °C in optB88-vdW, but may not be saturated, since at up to 100 K less the deposit rises steeply with a longer dose. In rev-vdW-DF2 at 275 to 400 °C a dose converts or removes nearly all of the main solid in the one layer within reach, so with a deeper reach it might go on. Near or below the simulated amounts of Ni*, DFT's layers rebuild the face or react, so their saturation is unsure, and a real face may go on reacting.", "rev-vdW-DF2": 423.0, "r²SCAN+rVV10": 448.0}, {"member": "SiCl4 and then H2", "note": "None up to 923 K in rev-vdW-DF2, r²SCAN+rVV10, optB88-vdW and RPBE. Any metal from the precursor by itself grows at this compound face's rates, though it would soon cover the face, so such growth may be false. As the precursor lands, a ligand already lets go of much of its hold on the metal, so its binding includes that, and its first barriers aren't those of the whole molecule. Whether a search finds such a form is partly chance, and can make similar precursors' binding differ by over 2 eV. The precursor's carbon has no sink in the model's main runs, so any that stays shuts the face, and limits the growth by assumption. A lack of deposition by the precursor alone, or a window's upper end, is therefore no sign that it's stable. In the other limit, if its carbon can also become graphite with no barrier, which may be too easy, the precursor alone first goes on depositing at 325 °C in rev-vdW-DF2. Only bare C atoms and chains become graphite, so any other fragments can jam the face, and delay that by over 100 K. Near or below the simulated amounts of Ni*, DFT's layers rebuild the face or react, so their saturation is unsure, and a real face may go on reacting."}, {"member": "SiH2Cl2", "note": "None up to 923 K in rev-vdW-DF2, r²SCAN+rVV10, optB88-vdW and RPBE. Any metal from the precursor by itself grows at this compound face's rates, though it would soon cover the face, so such growth may be false. As the precursor lands, a ligand already lets go of much of its hold on the metal, so its binding includes that, and its first barriers aren't those of the whole molecule. Whether a search finds such a form is partly chance, and can make similar precursors' binding differ by over 2 eV. The precursor's carbon has no sink in the model's main runs, so any that stays shuts the face, and limits the growth by assumption. A lack of deposition by the precursor alone, or a window's upper end, is therefore no sign that it's stable. In the other limit, if its carbon can also become graphite with no barrier, which may be too easy, the precursor alone first goes on depositing at 325 °C in rev-vdW-DF2. Only bare C atoms and chains become graphite, so any other fragments can jam the face, and delay that by over 100 K. Growth counts as self-limited at 375 to 425 °C in rev-vdW-DF2, though it's unlimited at a lower temperature. Only thresholds tell the two apart, so it may still rise in step with the dose. In rev-vdW-DF2 at 400 °C a dose converts or removes nearly all of the main solid in the one layer within reach, so with a deeper reach it might go on. Near or below the simulated amounts of Ni* and Cl*, DFT's layers rebuild the face or react, so their saturation is unsure, and a real face may go on reacting."}, {"member": "SiH2I2", "note": "None up to 923 K in rev-vdW-DF2, r²SCAN+rVV10, optB88-vdW and RPBE. With shared crowding, 673 K. Any metal from the precursor by itself grows at this compound face's rates, though it would soon cover the face, so such growth may be false. As the precursor lands, a ligand already lets go of much of its hold on the metal, so its binding includes that, and its first barriers aren't those of the whole molecule. Whether a search finds such a form is partly chance, and can make similar precursors' binding differ by over 2 eV. The precursor's carbon has no sink in the model's main runs, so any that stays shuts the face, and limits the growth by assumption. A lack of deposition by the precursor alone, or a window's upper end, is therefore no sign that it's stable. In the other limit, if its carbon can also become graphite with no barrier, which may be too easy, the precursor alone first goes on depositing at 325 °C in rev-vdW-DF2. Only bare C atoms and chains become graphite, so any other fragments can jam the face, and delay that by over 100 K. Growth counts as self-limited at 425 °C in rev-vdW-DF2, though it's unlimited at a lower temperature. Only thresholds tell the two apart, so it may still rise in step with the dose. In rev-vdW-DF2 at 400 °C a dose converts or removes nearly all of the main solid in the one layer within reach, so with a deeper reach it might go on. Near or below the simulated amounts of Ni*, DFT's layers rebuild the face or react, so their saturation is unsure, and a real face may go on reacting."}, {"member": "SiH3CH3", "note": "None up to 923 K in rev-vdW-DF2, r²SCAN+rVV10, optB88-vdW and RPBE. The cycles already deposit from 623 K in r²SCAN+rVV10 (solid C), and only the favouring of that solid keeps this from counting. How much of it would form wasn't calculated. Any metal from the precursor by itself grows at this compound face's rates, though it would soon cover the face, so such growth may be false. As the precursor lands, a ligand already lets go of much of its hold on the metal, so its binding includes that, and its first barriers aren't those of the whole molecule. Whether a search finds such a form is partly chance, and can make similar precursors' binding differ by over 2 eV. The precursor's carbon has no sink in the model's main runs, so any that stays shuts the face, and limits the growth by assumption. A lack of deposition by the precursor alone, or a window's upper end, is therefore no sign that it's stable. In the other limit, if its carbon can also become graphite with no barrier, which may be too easy, the precursor alone first goes on depositing at 325 °C in rev-vdW-DF2. Only bare C atoms and chains become graphite, so any other fragments can jam the face, and delay that by over 100 K. In rev-vdW-DF2 at 250 to 275 and 400 °C a dose converts or removes nearly all of the main solid in the one layer within reach, so with a deeper reach it might go on. Near or below the simulated amounts of Ni* and CH3*, DFT's layers rebuild the face or react, so their saturation is unsure, and a real face may go on reacting."}, {"member": "SiH3Cl", "note": "None up to 923 K in rev-vdW-DF2, r²SCAN+rVV10, optB88-vdW and RPBE. With shared crowding, 673 K. The cycles already deposit from 698 K in rev-vdW-DF2 (solid C) and 673 K in optB88-vdW (solid C), and only the favouring of that solid keeps this from counting. How much of it would form wasn't calculated. Any metal from the precursor by itself grows at this compound face's rates, though it would soon cover the face, so such growth may be false. As the precursor lands, a ligand already lets go of much of its hold on the metal, so its binding includes that, and its first barriers aren't those of the whole molecule. Whether a search finds such a form is partly chance, and can make similar precursors' binding differ by over 2 eV. The precursor's carbon has no sink in the model's main runs, so any that stays shuts the face, and limits the growth by assumption. A lack of deposition by the precursor alone, or a window's upper end, is therefore no sign that it's stable. In the other limit, if its carbon can also become graphite with no barrier, which may be too easy, the precursor alone first goes on depositing at 325 °C in rev-vdW-DF2. Only bare C atoms and chains become graphite, so any other fragments can jam the face, and delay that by over 100 K. In rev-vdW-DF2 at 225 and 325 to 400 °C a dose converts or removes nearly all of the main solid in the one layer within reach, so with a deeper reach it might go on. Near or below the simulated amounts of Ni* and Cl*, DFT's layers rebuild the face or react, so their saturation is unsure, and a real face may go on reacting."}, {"member": "SiH3N(CH3)2", "note": "None up to 923 K in rev-vdW-DF2, optB88-vdW and RPBE. With shared crowding, 598 K. The cycles already deposit from 423 K in rev-vdW-DF2 (solid Si3N4) and 398 K in optB88-vdW (solid Si3N4), and only the favouring of that solid keeps this from counting. How much of it would form wasn't calculated. Any metal from the precursor by itself grows at this compound face's rates, though it would soon cover the face, so such growth may be false. As the precursor lands, a ligand already lets go of much of its hold on the metal, so its binding includes that, and its first barriers aren't those of the whole molecule. Whether a search finds such a form is partly chance, and can make similar precursors' binding differ by over 2 eV. The precursor's carbon has no sink in the model's main runs, so any that stays shuts the face, and limits the growth by assumption. A lack of deposition by the precursor alone, or a window's upper end, is therefore no sign that it's stable. In the other limit, if its carbon can also become graphite with no barrier, which may be too easy, the precursor alone first goes on depositing at 325 °C in rev-vdW-DF2. Only bare C atoms and chains become graphite, so any other fragments can jam the face, and delay that by over 100 K. Growth counts as self-limited at 250 °C in rev-vdW-DF2; 250 °C in optB88-vdW, but may not be saturated, since at up to 100 K less the deposit rises steeply with a longer dose. In rev-vdW-DF2 at 275 to 400 °C a dose converts or removes nearly all of the main solid in the one layer within reach, so with a deeper reach it might go on. Near or below the simulated amounts of Ni*, DFT's layers rebuild the face or react, so their saturation is unsure, and a real face may go on reacting.", "r²SCAN+rVV10": 423.0}, {"member": "SiH4", "note": "None up to 923 K in rev-vdW-DF2, r²SCAN+rVV10, optB88-vdW and RPBE. The cycles already deposit from 673 K in r²SCAN+rVV10 (solid C), and only the favouring of that solid keeps this from counting. How much of it would form wasn't calculated. Any metal from the precursor by itself grows at this compound face's rates, though it would soon cover the face, so such growth may be false. As the precursor lands, a ligand already lets go of much of its hold on the metal, so its binding includes that, and its first barriers aren't those of the whole molecule. Whether a search finds such a form is partly chance, and can make similar precursors' binding differ by over 2 eV. The precursor's carbon has no sink in the model's main runs, so any that stays shuts the face, and limits the growth by assumption. A lack of deposition by the precursor alone, or a window's upper end, is therefore no sign that it's stable. In the other limit, if its carbon can also become graphite with no barrier, which may be too easy, the precursor alone first goes on depositing at 325 °C in rev-vdW-DF2. Only bare C atoms and chains become graphite, so any other fragments can jam the face, and delay that by over 100 K. In rev-vdW-DF2 at 400 °C a dose converts or removes nearly all of the main solid in the one layer within reach, so with a deeper reach it might go on. Near or below the simulated amounts of Ni*, DFT's layers rebuild the face or react, so their saturation is unsure, and a real face may go on reacting."}, {"member": "SiH4 and then H2", "note": "None up to 923 K in rev-vdW-DF2, r²SCAN+rVV10, optB88-vdW and RPBE. The cycles already deposit from 673 K in r²SCAN+rVV10 (solid C), and only the favouring of that solid keeps this from counting. How much of it would form wasn't calculated. Any metal from the precursor by itself grows at this compound face's rates, though it would soon cover the face, so such growth may be false. As the precursor lands, a ligand already lets go of much of its hold on the metal, so its binding includes that, and its first barriers aren't those of the whole molecule. Whether a search finds such a form is partly chance, and can make similar precursors' binding differ by over 2 eV. The precursor's carbon has no sink in the model's main runs, so any that stays shuts the face, and limits the growth by assumption. A lack of deposition by the precursor alone, or a window's upper end, is therefore no sign that it's stable. In the other limit, if its carbon can also become graphite with no barrier, which may be too easy, the precursor alone first goes on depositing at 325 °C in rev-vdW-DF2. Only bare C atoms and chains become graphite, so any other fragments can jam the face, and delay that by over 100 K. In rev-vdW-DF2 at 400 °C a dose converts or removes nearly all of the main solid in the one layer within reach, so with a deeper reach it might go on. Near or below the simulated amounts of Ni*, DFT's layers rebuild the face or react, so their saturation is unsure, and a real face may go on reacting."}, {"member": "SiHCl3 and then H2", "note": "None up to 923 K in rev-vdW-DF2, r²SCAN+rVV10, optB88-vdW and RPBE. Any metal from the precursor by itself grows at this compound face's rates, though it would soon cover the face, so such growth may be false. As the precursor lands, a ligand already lets go of much of its hold on the metal, so its binding includes that, and its first barriers aren't those of the whole molecule. Whether a search finds such a form is partly chance, and can make similar precursors' binding differ by over 2 eV. The precursor's carbon has no sink in the model's main runs, so any that stays shuts the face, and limits the growth by assumption. A lack of deposition by the precursor alone, or a window's upper end, is therefore no sign that it's stable. In the other limit, if its carbon can also become graphite with no barrier, which may be too easy, the precursor alone first goes on depositing at 325 °C in rev-vdW-DF2. Only bare C atoms and chains become graphite, so any other fragments can jam the face, and delay that by over 100 K. Near or below the simulated amounts of Ni* and Cl*, DFT's layers rebuild the face or react, so their saturation is unsure, and a real face may go on reacting."}], "agreement": {"margin": 25.0, "rev-vdW-DF2 against r²SCAN+rVV10": {"on_each_member's_sign": {"agree": 2, "disagree": 0}, "on_each_pair's_order": {"agree": 0, "disagree": 0, "too_close_to_tell": 1}, "mean_difference": -25.0, "mean_absolute_difference_as_percent_of_the_mean_size": 5.6, "mean_absolute_difference_in_changes_between_members_as_percent_of_their_mean_size": null}}}, {"quantity": "the width of the film's window of self-limited growth up to 400 °C, in K (25 for each temperature in it)", "methods_and_checks": ["Our own mean-field simulations of thermal ALD on one face of the film, every 25 °C from 50 to 650 °C, with rate constants from plane-wave DFT: rev-vdW-DF2's structures and vibrations, and each functional's single points. Doses are 10 Pa of the precursor for 2 s and 100 Pa of each co-reactant for 10 s. optB88-vdW is close kin to rev-vdW-DF2, and RPBE has no dispersion, which can give a molecule a false barrier to landing. The model has only the film's own surface and buries free carbon only where a quantity says so, so it can miss the decomposition that ends a real window. It assumes that by-products never return, so that an uphill cycle can run, that a dose of Si or B limits itself, and that just one layer of a compound film can react in a cycle, and mixes freely. It also assumes that H and a co-reactant's own species don't crowd the precursor's, though in DFT's layers they do. Many windows rest on that, so a note gives rev-vdW-DF2's value with shared crowding where it differs. Each cycle has its own list of steps, whose choice can change a carbon-bearing precursor's growth hundreds of times, and decide whether there is any. A full layer can jam, since a step's products need their whole size in it, which can give a false lack of growth. Growth can be very sensitive to those sizes: making one residue 7% smaller cut one cycle's a hundredfold, and giving fragments that differ only in H their own sizes, in place of one, moved some onsets by over 200 K, in several functionals alike. Growth counts as the film's where it's near its composition, the precursor doesn't go on depositing with its residues, and no one foreign solid stays favoured, with over one atom a nm² of its foreign elements on the face, through all the doses (in unlimited growth, the precursor's) of the last cycle, or of most of the last ones where they swing. One usually is after some dose, so a real film may be impure. Growth doesn't count as self-limited where a longer dose of the precursor, or of a co-reactant with Al or Zn, was found to raise the deposit steeply, to several layers. All four functionals put every checked deposition from a halide, a carbonyl or RuO4 too far uphill, by about half of its enthalpy's mean size, so a lack of growth, or etching, may be false even where they agree. This model missed our pass mark against published processes (70% of each outcome right, and temperatures within 50 K, better than guessing their median and 75% in order). So did an earlier version, whose cases guided its changes. It ran at its own doses, on flat faces, and is fitted to no case, but wasn't built blind to any. Growth counted, self-limited or not, at any temperature that the paper tried, unless one foreign solid stayed favoured. The figures are rev-vdW-DF2's. Its new cases are too few for a pass. Of 6 processes that grew the metal, it grew it in 3, but all of those are just old cases with one more dose. In 6 that grew an oxide or a nitride, it grew no metal, but nothing else either. For 7 precursors, its temperatures of decomposition were a mean 219 K from the published ones (42% of the absolute temperature; +162 K with its sign), or 120 K (23%; +40 K) if their carbon can become graphite, against 85 K for guessing their median. Many of the published ones are only upper bounds, and one is disputed. On the old cases, which are no test of the changes, it grew the metal in 19 of the 24 that did (RPBE in 4, and rev-vdW-DF2 in 2 if every adsorbate crowds every other), and wrongly in 3 of the 11 that didn't. It was off by 78 K (16%; +58 K) in 18 lowest reported temperatures of growth, against 47 K for guessing, and by 267 K (50%; +255 K) in 8 of decomposition, or 126 K (24%; +37 K) with graphite, against 86 K. Temperatures outside 50 to 650 °C count as those ends, and without graphite 9 of the 15 precursors didn't decompose below 650 °C. Most of the processes that grew the metal burn the ligands of Ru, Rh or Ir, and none confirms the model's growth from a chloride, or of a silicide or an aluminide. The model also missed our pass mark on published processes for Co, Cu, Ni, Pt, W and four nitrides, with no silicide or aluminide among them. They were listed beforehand, but the model was then changed after runs on closely related cycles, and a few weren't calculated. In rev-vdW-DF2 it grew the metal in 13 of 15 that did (7 if every adsorbate crowds every other, and 4 in RPBE), though two of those were only a Cu precursor's own decomposition. The count stayed at 13 until more of nitrogen's steps were added, which made it 14, but that came after these results had been seen, so the gain is no test. It grew the metal in just 2 of 12 more that had been set aside as poorer tests. It grew a conducting nitride in 2 of 10 that did, and only from 450 °C. Of 28 that gave an oxide, another nitride or nothing, it wrongly grew the conductor in 11 (4 with that crowding), and nothing in 14. With O₂ or O₃ as the only co-reactant, all 12 processes of Co, Cu, Ni and W really gave oxides, but it gave the metal in 7. It was off by a mean 122 K (23% of the absolute temperature; +89 K with its sign) in 11 lowest reported temperatures of growth, most of all on the nitrides, against 79 K for guessing their median. In 11 temperatures of decomposition, many only bounds and none on Cu or Ni, it was off by 264 K (51%; +264 K), or 135 K (26%; +84 K) with graphite, against 66 K. Those figures count as 650 °C the 2 that didn't grow below that, and the 7 that didn't decompose (1 with graphite)."], "members": [{"member": "Si2Cl6 and then H2", "note": "Any metal from the precursor by itself grows at this compound face's rates, though it would soon cover the face, so such growth may be false. As the precursor lands, a ligand already lets go of much of its hold on the metal, so its binding includes that, and its first barriers aren't those of the whole molecule. Whether a search finds such a form is partly chance, and can make similar precursors' binding differ by over 2 eV. The precursor's carbon has no sink in the model's main runs, so any that stays shuts the face, and limits the growth by assumption. A lack of deposition by the precursor alone, or a window's upper end, is therefore no sign that it's stable. In the other limit, if its carbon can also become graphite with no barrier, which may be too easy, the precursor alone first goes on depositing at 325 °C in rev-vdW-DF2. Only bare C atoms and chains become graphite, so any other fragments can jam the face, and delay that by over 100 K. Near or below the simulated amounts of Ni*, DFT's layers rebuild the face or react, so their saturation is unsure, and a real face may go on reacting.", "rev-vdW-DF2": 0.0, "r²SCAN+rVV10": 0.0, "optB88-vdW": 0.0, "RPBE": 0.0}, {"member": "Si2H6", "note": "Any metal from the precursor by itself grows at this compound face's rates, though it would soon cover the face, so such growth may be false. As the precursor lands, a ligand already lets go of much of its hold on the metal, so its binding includes that, and its first barriers aren't those of the whole molecule. Whether a search finds such a form is partly chance, and can make similar precursors' binding differ by over 2 eV. The precursor's carbon has no sink in the model's main runs, so any that stays shuts the face, and limits the growth by assumption. A lack of deposition by the precursor alone, or a window's upper end, is therefore no sign that it's stable. In the other limit, if its carbon can also become graphite with no barrier, which may be too easy, the precursor alone first goes on depositing at 325 °C in rev-vdW-DF2. Only bare C atoms and chains become graphite, so any other fragments can jam the face, and delay that by over 100 K. In rev-vdW-DF2 at 275 to 400 °C a dose converts or removes nearly all of the main solid in the one layer within reach, so with a deeper reach it might go on. Near or below the simulated amounts of Ni*, DFT's layers rebuild the face or react, so their saturation is unsure, and a real face may go on reacting.", "rev-vdW-DF2": 25.0, "r²SCAN+rVV10": 25.0, "optB88-vdW": 0.0, "RPBE": 0.0}, {"member": "Si3H8", "note": "Any metal from the precursor by itself grows at this compound face's rates, though it would soon cover the face, so such growth may be false. As the precursor lands, a ligand already lets go of much of its hold on the metal, so its binding includes that, and its first barriers aren't those of the whole molecule. Whether a search finds such a form is partly chance, and can make similar precursors' binding differ by over 2 eV. The precursor's carbon has no sink in the model's main runs, so any that stays shuts the face, and limits the growth by assumption. A lack of deposition by the precursor alone, or a window's upper end, is therefore no sign that it's stable. In the other limit, if its carbon can also become graphite with no barrier, which may be too easy, the precursor alone first goes on depositing at 325 °C in rev-vdW-DF2. Only bare C atoms and chains become graphite, so any other fragments can jam the face, and delay that by over 100 K. Growth counts as self-limited at 250 °C in rev-vdW-DF2; 250 °C in optB88-vdW, but may not be saturated, since at up to 100 K less the deposit rises steeply with a longer dose. In rev-vdW-DF2 at 275 to 400 °C a dose converts or removes nearly all of the main solid in the one layer within reach, so with a deeper reach it might go on. Near or below the simulated amounts of Ni*, DFT's layers rebuild the face or react, so their saturation is unsure, and a real face may go on reacting.", "rev-vdW-DF2": 25.0, "r²SCAN+rVV10": 50.0, "optB88-vdW": 0.0, "RPBE": 0.0}, {"member": "SiCl4 and then H2", "note": "Any metal from the precursor by itself grows at this compound face's rates, though it would soon cover the face, so such growth may be false. As the precursor lands, a ligand already lets go of much of its hold on the metal, so its binding includes that, and its first barriers aren't those of the whole molecule. Whether a search finds such a form is partly chance, and can make similar precursors' binding differ by over 2 eV. The precursor's carbon has no sink in the model's main runs, so any that stays shuts the face, and limits the growth by assumption. A lack of deposition by the precursor alone, or a window's upper end, is therefore no sign that it's stable. In the other limit, if its carbon can also become graphite with no barrier, which may be too easy, the precursor alone first goes on depositing at 325 °C in rev-vdW-DF2. Only bare C atoms and chains become graphite, so any other fragments can jam the face, and delay that by over 100 K. Near or below the simulated amounts of Ni*, DFT's layers rebuild the face or react, so their saturation is unsure, and a real face may go on reacting.", "rev-vdW-DF2": 0.0, "r²SCAN+rVV10": 0.0, "optB88-vdW": 0.0, "RPBE": 0.0}, {"member": "SiH2Cl2", "note": "Any metal from the precursor by itself grows at this compound face's rates, though it would soon cover the face, so such growth may be false. As the precursor lands, a ligand already lets go of much of its hold on the metal, so its binding includes that, and its first barriers aren't those of the whole molecule. Whether a search finds such a form is partly chance, and can make similar precursors' binding differ by over 2 eV. The precursor's carbon has no sink in the model's main runs, so any that stays shuts the face, and limits the growth by assumption. A lack of deposition by the precursor alone, or a window's upper end, is therefore no sign that it's stable. In the other limit, if its carbon can also become graphite with no barrier, which may be too easy, the precursor alone first goes on depositing at 325 °C in rev-vdW-DF2. Only bare C atoms and chains become graphite, so any other fragments can jam the face, and delay that by over 100 K. Growth counts as self-limited at 375 to 425 °C in rev-vdW-DF2, though it's unlimited at a lower temperature. Only thresholds tell the two apart, so it may still rise in step with the dose. In rev-vdW-DF2 at 400 °C a dose converts or removes nearly all of the main solid in the one layer within reach, so with a deeper reach it might go on. Near or below the simulated amounts of Ni* and Cl*, DFT's layers rebuild the face or react, so their saturation is unsure, and a real face may go on reacting.", "rev-vdW-DF2": 0.0, "r²SCAN+rVV10": 0.0, "optB88-vdW": 0.0, "RPBE": 0.0}, {"member": "SiH2I2", "note": "With shared crowding, 25 K. Any metal from the precursor by itself grows at this compound face's rates, though it would soon cover the face, so such growth may be false. As the precursor lands, a ligand already lets go of much of its hold on the metal, so its binding includes that, and its first barriers aren't those of the whole molecule. Whether a search finds such a form is partly chance, and can make similar precursors' binding differ by over 2 eV. The precursor's carbon has no sink in the model's main runs, so any that stays shuts the face, and limits the growth by assumption. A lack of deposition by the precursor alone, or a window's upper end, is therefore no sign that it's stable. In the other limit, if its carbon can also become graphite with no barrier, which may be too easy, the precursor alone first goes on depositing at 325 °C in rev-vdW-DF2. Only bare C atoms and chains become graphite, so any other fragments can jam the face, and delay that by over 100 K. Growth counts as self-limited at 425 °C in rev-vdW-DF2, though it's unlimited at a lower temperature. Only thresholds tell the two apart, so it may still rise in step with the dose. In rev-vdW-DF2 at 400 °C a dose converts or removes nearly all of the main solid in the one layer within reach, so with a deeper reach it might go on. Near or below the simulated amounts of Ni*, DFT's layers rebuild the face or react, so their saturation is unsure, and a real face may go on reacting.", "rev-vdW-DF2": 0.0, "r²SCAN+rVV10": 0.0, "optB88-vdW": 0.0, "RPBE": 0.0}, {"member": "SiH3CH3", "note": "Any metal from the precursor by itself grows at this compound face's rates, though it would soon cover the face, so such growth may be false. As the precursor lands, a ligand already lets go of much of its hold on the metal, so its binding includes that, and its first barriers aren't those of the whole molecule. Whether a search finds such a form is partly chance, and can make similar precursors' binding differ by over 2 eV. The precursor's carbon has no sink in the model's main runs, so any that stays shuts the face, and limits the growth by assumption. A lack of deposition by the precursor alone, or a window's upper end, is therefore no sign that it's stable. In the other limit, if its carbon can also become graphite with no barrier, which may be too easy, the precursor alone first goes on depositing at 325 °C in rev-vdW-DF2. Only bare C atoms and chains become graphite, so any other fragments can jam the face, and delay that by over 100 K. In rev-vdW-DF2 at 250 to 275 and 400 °C a dose converts or removes nearly all of the main solid in the one layer within reach, so with a deeper reach it might go on. Near or below the simulated amounts of Ni* and CH3*, DFT's layers rebuild the face or react, so their saturation is unsure, and a real face may go on reacting.", "rev-vdW-DF2": 0.0, "r²SCAN+rVV10": 0.0, "optB88-vdW": 0.0, "RPBE": 0.0}, {"member": "SiH3Cl", "note": "With shared crowding, 25 K. Any metal from the precursor by itself grows at this compound face's rates, though it would soon cover the face, so such growth may be false. As the precursor lands, a ligand already lets go of much of its hold on the metal, so its binding includes that, and its first barriers aren't those of the whole molecule. Whether a search finds such a form is partly chance, and can make similar precursors' binding differ by over 2 eV. The precursor's carbon has no sink in the model's main runs, so any that stays shuts the face, and limits the growth by assumption. A lack of deposition by the precursor alone, or a window's upper end, is therefore no sign that it's stable. In the other limit, if its carbon can also become graphite with no barrier, which may be too easy, the precursor alone first goes on depositing at 325 °C in rev-vdW-DF2. Only bare C atoms and chains become graphite, so any other fragments can jam the face, and delay that by over 100 K. In rev-vdW-DF2 at 225 and 325 to 400 °C a dose converts or removes nearly all of the main solid in the one layer within reach, so with a deeper reach it might go on. Near or below the simulated amounts of Ni* and Cl*, DFT's layers rebuild the face or react, so their saturation is unsure, and a real face may go on reacting.", "rev-vdW-DF2": 0.0, "r²SCAN+rVV10": 0.0, "optB88-vdW": 0.0, "RPBE": 0.0}, {"member": "SiH3N(CH3)2", "note": "With shared crowding, 25 K. Any metal from the precursor by itself grows at this compound face's rates, though it would soon cover the face, so such growth may be false. As the precursor lands, a ligand already lets go of much of its hold on the metal, so its binding includes that, and its first barriers aren't those of the whole molecule. Whether a search finds such a form is partly chance, and can make similar precursors' binding differ by over 2 eV. The precursor's carbon has no sink in the model's main runs, so any that stays shuts the face, and limits the growth by assumption. A lack of deposition by the precursor alone, or a window's upper end, is therefore no sign that it's stable. In the other limit, if its carbon can also become graphite with no barrier, which may be too easy, the precursor alone first goes on depositing at 325 °C in rev-vdW-DF2. Only bare C atoms and chains become graphite, so any other fragments can jam the face, and delay that by over 100 K. Growth counts as self-limited at 250 °C in rev-vdW-DF2; 250 °C in optB88-vdW, but may not be saturated, since at up to 100 K less the deposit rises steeply with a longer dose. In rev-vdW-DF2 at 275 to 400 °C a dose converts or removes nearly all of the main solid in the one layer within reach, so with a deeper reach it might go on. Near or below the simulated amounts of Ni*, DFT's layers rebuild the face or react, so their saturation is unsure, and a real face may go on reacting.", "rev-vdW-DF2": 0.0, "r²SCAN+rVV10": 50.0, "optB88-vdW": 0.0, "RPBE": 0.0}, {"member": "SiH4", "note": "Any metal from the precursor by itself grows at this compound face's rates, though it would soon cover the face, so such growth may be false. As the precursor lands, a ligand already lets go of much of its hold on the metal, so its binding includes that, and its first barriers aren't those of the whole molecule. Whether a search finds such a form is partly chance, and can make similar precursors' binding differ by over 2 eV. The precursor's carbon has no sink in the model's main runs, so any that stays shuts the face, and limits the growth by assumption. A lack of deposition by the precursor alone, or a window's upper end, is therefore no sign that it's stable. In the other limit, if its carbon can also become graphite with no barrier, which may be too easy, the precursor alone first goes on depositing at 325 °C in rev-vdW-DF2. Only bare C atoms and chains become graphite, so any other fragments can jam the face, and delay that by over 100 K. In rev-vdW-DF2 at 400 °C a dose converts or removes nearly all of the main solid in the one layer within reach, so with a deeper reach it might go on. Near or below the simulated amounts of Ni*, DFT's layers rebuild the face or react, so their saturation is unsure, and a real face may go on reacting.", "rev-vdW-DF2": 0.0, "r²SCAN+rVV10": 0.0, "optB88-vdW": 0.0, "RPBE": 0.0}, {"member": "SiH4 and then H2", "note": "Any metal from the precursor by itself grows at this compound face's rates, though it would soon cover the face, so such growth may be false. As the precursor lands, a ligand already lets go of much of its hold on the metal, so its binding includes that, and its first barriers aren't those of the whole molecule. Whether a search finds such a form is partly chance, and can make similar precursors' binding differ by over 2 eV. The precursor's carbon has no sink in the model's main runs, so any that stays shuts the face, and limits the growth by assumption. A lack of deposition by the precursor alone, or a window's upper end, is therefore no sign that it's stable. In the other limit, if its carbon can also become graphite with no barrier, which may be too easy, the precursor alone first goes on depositing at 325 °C in rev-vdW-DF2. Only bare C atoms and chains become graphite, so any other fragments can jam the face, and delay that by over 100 K. In rev-vdW-DF2 at 400 °C a dose converts or removes nearly all of the main solid in the one layer within reach, so with a deeper reach it might go on. Near or below the simulated amounts of Ni*, DFT's layers rebuild the face or react, so their saturation is unsure, and a real face may go on reacting.", "rev-vdW-DF2": 0.0, "r²SCAN+rVV10": 0.0, "optB88-vdW": 0.0, "RPBE": 0.0}, {"member": "SiHCl3 and then H2", "note": "Any metal from the precursor by itself grows at this compound face's rates, though it would soon cover the face, so such growth may be false. As the precursor lands, a ligand already lets go of much of its hold on the metal, so its binding includes that, and its first barriers aren't those of the whole molecule. Whether a search finds such a form is partly chance, and can make similar precursors' binding differ by over 2 eV. The precursor's carbon has no sink in the model's main runs, so any that stays shuts the face, and limits the growth by assumption. A lack of deposition by the precursor alone, or a window's upper end, is therefore no sign that it's stable. In the other limit, if its carbon can also become graphite with no barrier, which may be too easy, the precursor alone first goes on depositing at 325 °C in rev-vdW-DF2. Only bare C atoms and chains become graphite, so any other fragments can jam the face, and delay that by over 100 K. Near or below the simulated amounts of Ni* and Cl*, DFT's layers rebuild the face or react, so their saturation is unsure, and a real face may go on reacting.", "rev-vdW-DF2": 0.0, "r²SCAN+rVV10": 0.0, "optB88-vdW": 0.0, "RPBE": 0.0}], "agreement": {"margin": 25.0, "all methods but RPBE": {"on_each_member's_sign": {"agree": 0, "disagree": 0, "too_close_to_tell": 12}, "on_each_pair's_order": {"agree": 0, "disagree": 0, "too_close_to_tell": 66}}, "all methods": {"on_each_member's_sign": {"agree": 0, "disagree": 0, "too_close_to_tell": 12}, "on_each_pair's_order": {"agree": 0, "disagree": 0, "too_close_to_tell": 66}}, "r²SCAN+rVV10 against rev-vdW-DF2": {"on_each_member's_sign": {"agree": 0, "disagree": 0, "too_close_to_tell": 12}, "on_each_pair's_order": {"agree": 0, "disagree": 0, "too_close_to_tell": 66}, "mean_difference": 6.25, "mean_absolute_difference_as_percent_of_the_mean_size": null, "mean_absolute_difference_in_changes_between_members_as_percent_of_their_mean_size": null}, "optB88-vdW against rev-vdW-DF2": {"on_each_member's_sign": {"agree": 0, "disagree": 0, "too_close_to_tell": 12}, "on_each_pair's_order": {"agree": 0, "disagree": 0, "too_close_to_tell": 66}, "mean_difference": -4.17, "mean_absolute_difference_as_percent_of_the_mean_size": null, "mean_absolute_difference_in_changes_between_members_as_percent_of_their_mean_size": null}, "RPBE against rev-vdW-DF2": {"on_each_member's_sign": {"agree": 0, "disagree": 0, "too_close_to_tell": 12}, "on_each_pair's_order": {"agree": 0, "disagree": 0, "too_close_to_tell": 66}, "mean_difference": -4.17, "mean_absolute_difference_as_percent_of_the_mean_size": null, "mean_absolute_difference_in_changes_between_members_as_percent_of_their_mean_size": null}}}]}